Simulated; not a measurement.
{"material": "C2/m Ni₃Sn₄(001) on Fm-3m NiO(100)", "family": "metals on semiconductors and insulators", "design": {"substrate": "NiO", "film": "Ni3Sn4", "fit": 1}, "method": "One abrupt interface between two stoichiometric slabs in vacuum, at 0 K, with the film strained to the substrate. Indices are on the axes of each space group's standard setting. Each crystal was relaxed beforehand in r²SCAN+rVV10 in VASP. The learned potential PET-MAD ranked its faces and endings, and with D3 chose the arrangement, and but for magnetic metals and some other magnets set the film's thinning and inner displacements and each slab's far face, which DFT holds as they are. r²SCAN+rVV10 in our DFT code (PAW, 480 eV, dipole correction) relaxed up to 6 Å on each side of the interface, and the same atoms of each slab alone, for up to three pairs of endings. The values are those of the pair with the highest work of separation less the cost of its two cuts, which is the potential's less what the bare slabs gain in DFT. Band edges are those of the unstrained bulk crystals in HSE06, plus any spin–orbit shift from r²SCAN in VASP, lined up by the atoms' potentials in each slab's middle, and followed to the interface along any field there.", "check_against_measurements": {"summary": "The barriers were compared with published measurements on 249 pairs, whatever face was measured and with a pair's two barriers related by its measured gap, and were 0.45 eV off for electrons and 0.53 for holes (root mean square), with the largest misses on wide gaps. Their differences between two substrates under one metal beat predicting none, though for electrons only narrowly without the gaps of over 5 eV, but those between two metals on one substrate didn't: they were 0.44 eV off against 0.38, though 70% of those measured at 0.2 eV or more had the right sign. The works were compared with those of 62 pairs, mostly from liquid drops on ceramics or glass and then raised by 28% (the median by which the solid metals' calculated surface energies exceed their liquids' measured surface tensions), and were 0.76 J/m² too high on average, most of all on nitrides, SiC and diamond, and their differences were worse than predicting none (1.04 against 0.54 J/m²). The dipole is unchecked. Where two metals' barriers were calculated to differ by 0.65 eV or more, the measured difference was typically a third of that, so a ranking of metals is the calculation's, and may not hold in real contacts. The 25 electron barriers that were calculated at 0.6 eV or less, with 1.5 eV or more for holes, were 0.5 eV too low on average. About a fifth of the library was added after this comparison: most of its magnets, ordered alloys and semimetals, every crystal of over 24 atoms, and those with Pr, Nd or a noble gas. Eleven electron barriers with those metals, seven of them Cr's, were then 0.77 eV off, or 0.43 without Cr on BN, which was 2.2 eV too low. Three more were stopped unfinished.", "properties": {"electron barrier": {"bar": "missed, with an error in a change of substrate of 0.63 eV, against a bar of 0.40 and 1.31 for predicting no change", "least_change_taken_as_resolved": "0.65 eV"}, "hole barrier": {"bar": "missed, with an error in a change of substrate of 0.80 eV, against a bar of 0.40 and 1.71 for predicting no change", "least_change_taken_as_resolved": "0.8 eV"}}, "failed": {"a barrier's change between two metals on one substrate": "an error of 0.44 eV, against a bar of 0.40 and 0.38 for predicting no change", "work of separation": "an error in a change of 1.04 J/m², against a bar of 0.45 and 0.54 for predicting no change"}}, "known_limit": "Against measurements of liquid metals on crystals with a gap, this method's works of separation did worse than predicting no change. They are those of ideal, clean faces, and can be many times the measured ones, above all on diamond, SiC and nitrides. Our DFT code often warns that a k-mesh, which is shifted off Γ, lacks the crystal's symmetry. For 107 bulk crystals with that warning, the HSE06 gaps were within 0.1 eV of VASP's. Its effect on the slabs is untested.", "warnings": ["HSE06 can miss a magnet's gap by over 1 eV. It makes those of iron(III)'s and chromium(III)'s oxides too wide, and those of manganese(II)'s compounds too narrow.", "Nothing tests how far the two crystals would react in time, or whether this interface could be grown. Other faces, endings or oxygen contents can give very different values."], "substrate": {"formula": "NiO", "space_group": "Fm-3m", "lattice_lengths_A": [4.149, 4.149, 4.149], "face": "(100)", "cells_in_the_ending": 1, "outer_planes_before_relaxing": "Ni₂O₂, Ni₂O₂ at 2.1 Å", "on_the_relaxed_bare_face": "each element's outermost atom lies at a depth of 0.0 Å for O and 0.0 Å for Ni", "space_group_note": "The group is that without the spins. The cell was relaxed in a magnetic order of lower symmetry.", "hse06_gap_eV": 4.63, "r2scan_rvv10_gap_without_spin_orbit_coupling_eV": 2.4, "spin_orbit_coupling_included": false, "bare_ionisation_energy_eV": 6.06, "bare_electron_affinity_eV": 1.43}, "film": {"formula": "Ni3Sn4", "space_group": "C2/m", "lattice_lengths_A": [12.135, 4.041, 5.201], "face": "(001)", "cells_in_the_ending": 1, "outer_planes_before_relaxing": "NiSn, Sn at 0.7 Å, Ni at 1.7 Å, Sn at 2.6 Å", "on_the_relaxed_bare_face": "each element's outermost atom lies at a depth of 0.0 Å for Sn and 0.0 Å for Ni", "note": "The lattice lengths are the unstrained crystal's, and the bare levels the strained film's.", "bare_work_function_eV": 4.39}, "fit": "2 cells of Ni₃Sn₄(001) on 3 of NiO(100), with [1-10] along [01-3], in 51.6 Å² and 150 atoms; the film is strained by +2.7% and +2.5% in the plane and −1.9% along its normal", "values": {"electron_barrier_eV": 1.96, "hole_barrier_eV": 2.67, "work_of_separation_J_per_m2": 1.39, "shortest_distance_across_A": 2.06, "interface_dipole_eV": 1.0}, "standard_errors": {}, "definitions": {"electron_barrier_eV": "The substrate's conduction edge less the Fermi level.", "hole_barrier_eV": "The Fermi level less the substrate's valence edge.", "work_of_separation_J_per_m2": "The energy to part the interface into two relaxed slabs, with the film still strained.", "shortest_distance_across_A": "The shortest distance between an atom of the substrate and one of the film.", "interface_dipole_eV": "How far joining raises the film's levels against the substrate's, from where a common vacuum level puts them."}, "search": ["the learned potential PET-MAD, with D3's dispersion, relaxed 32 placings, and has a work of separation of 0.96 J/m² for this one", "NiO ends, before relaxing and in one cell of its face, in Ni₂O₂, Ni₂O₂ at 2.1 Å", "Ni₃Sn₄ ends, before relaxing and in one cell of its face, in NiSn, Sn at 0.7 Å, Ni at 1.7 Å, Sn at 2.6 Å", "the potential has no spin, and was given Mg in place of Ni"], "other_endings": [], "bonding": "shortest distance across 2.06 Å (Ni–O, the film's atom first); contacts within 1.17 times their covalent radii and 0.7 Å of both atoms' shortest: Ni–O 3.9 per nm² at 2.06 Å, Sn–O 3.9 per nm² at 2.32 Å, Sn–Ni 7.7 per nm² at 2.84–3.06 Å", "magnetism": ["bulk NiO is antiferromagnetic, with 1.6 µB on Ni, which came lowest from 3 collinear starts in VASP's r²SCAN before it was relaxed, by 170 meV for each magnetic atom; longer and non-collinear orders weren't tried, and the real crystal's may differ", "in our DFT code's spheres, which differ from VASP's, its magnetic atoms nearest the interface have 1.4 to 1.5 µB on Ni, against 1.6 µB on Ni at the bare face; inside the slab they have 1.6 µB on Ni", "NiO's cells are counted as magnetic ones, and its slab's moments needn't cancel", "with spins started as in the bulk, the joined cell has 0.0 µB, and its parts 0.0"], "moments_of_the_structures_atoms_bohr_magnetons": [1.56, 0.06, -1.56, -0.06, 1.58, -0.03, -1.58, 0.03, 1.56, -0.0, -1.56, 0.0, 1.57, -0.0, -1.57, 0.0, 1.57, -0.0, -1.57, -0.0, 1.57, -0.0, -1.57, -0.0, 1.57, 0.01, -1.57, 0.01, 1.57, 0.02, -1.56, -0.01, 1.45, -0.05, -1.49, 0.03, 1.56, 0.06, -1.56, -0.06, 1.58, -0.03, -1.58, 0.03, 1.56, -0.0, -1.56, 0.0, 1.57, -0.0, -1.57, 0.0, 1.57, -0.0, -1.57, 0.0, 1.57, 0.0, -1.57, 0.0, 1.57, -0.01, -1.57, 0.0, 1.56, 0.01, -1.56, -0.01, 1.51, -0.04, -1.45, 0.05, 1.56, 0.06, -1.56, -0.06, 1.58, -0.03, -1.58, 0.03, 1.56, -0.0, -1.56, 0.0, 1.57, -0.0, -1.57, 0.0, 1.57, 0.0, -1.57, 0.0, 1.57, 0.0, -1.57, -0.0, 1.57, -0.0, -1.57, -0.01, 1.56, 0.01, -1.57, -0.02, 1.49, -0.03, -1.51, 0.04, -0.0, -0.0, 0.0, 0.01, -0.0, 0.0, -0.0, 0.01, 0.0, -0.0, -0.01, 0.0, -0.0, 0.0, -0.01, 0.0, 0.0, 0.0, 0.01, 0.0, -0.02, 0.0, 0.0, -0.0, -0.01, 0.0, -0.0, 0.0, -0.01, -0.0, 0.0, 0.01, -0.0, 0.0, -0.0, 0.01, -0.0, -0.0, -0.0, -0.01, -0.0, 0.02], "structure": {"cell_A": [[2.936, 5.862, 0.0], [-5.873, 5.862, 0.0], [0.0, 0.0, 46.08]], "symbols": "Ni O Ni O Ni O Ni O Ni O Ni O Ni O Ni O Ni O Ni O Ni O Ni O Ni O Ni O Ni O Ni O Ni O Ni O Ni O Ni O Ni O Ni O Ni O Ni O Ni O Ni O Ni O Ni O Ni O Ni O Ni O Ni O Ni O Ni O Ni O Ni O Ni O Ni O Ni O Ni O Ni O Ni O Ni O Ni O Ni O Ni O Ni O Ni O Ni O Ni O Ni O Ni O Ni O Ni O Ni Sn Sn Ni Sn Sn Ni Ni Sn Sn Ni Sn Sn Ni Ni Sn Sn Ni Sn Sn Ni Ni Sn Sn Ni Sn Sn Ni Ni Sn Sn Ni Sn Sn Ni Ni Sn Sn Ni Sn Sn Ni", "substrate_atoms": 108, "positions_from_the_learned_potential_A": [[-2.94, 11.7, 7.07], [-1.47, 7.3, 7.06], [-2.94, 8.77, 7.07], [-1.47, 10.24, 7.05], [-1.47, 7.3, 9.17], [-2.94, 8.77, 9.19], [-1.47, 10.23, 9.17], [-2.94, 11.7, 9.18], [-2.94, 8.77, 11.27], [-1.47, 10.23, 11.29], [-2.94, 11.7, 11.27], [-1.47, 7.3, 11.29], [-1.47, 10.23, 13.38], [-2.94, 11.7, 13.38], [-1.47, 7.3, 13.38], [-2.94, 8.77, 13.38], [-2.94, 11.7, 15.45], [-1.47, 7.31, 15.45], [-2.94, 8.77, 15.45], [-1.47, 10.24, 15.45], [-1.47, 7.31, 17.53], [-2.94, 8.78, 17.53], [-1.47, 10.24, 17.53], [-2.94, 11.71, 17.53], [-2.94, 8.78, 19.64], [-1.47, 10.24, 19.62], [-2.93, 11.71, 19.64], [-1.47, 7.31, 19.62], [-1.47, 10.24, 21.74], [-2.93, 11.72, 21.72], [-1.46, 7.32, 21.73], [-2.94, 8.78, 21.72], [-2.91, 5.87, 23.87], [-1.45, 7.33, 23.77], [-2.94, 8.77, 23.9], [-1.48, 10.23, 23.85], [-0.0, 5.84, 7.07], [-4.41, 7.3, 7.06], [-0.0, 2.91, 7.07], [1.47, 4.37, 7.05], [-4.41, 7.3, 9.17], [-0.0, 2.91, 9.19], [1.47, 4.37, 9.17], [-0.0, 5.84, 9.18], [-0.0, 2.91, 11.27], [1.47, 4.37, 11.29], [-0.0, 5.84, 11.27], [-4.41, 7.3, 11.29], [1.47, 4.37, 13.38], [0.0, 5.84, 13.38], [-4.4, 7.3, 13.38], [0.0, 2.91, 13.38], [0.0, 5.84, 15.45], [-4.4, 7.31, 15.45], [0.0, 2.91, 15.45], [1.47, 4.38, 15.45], [-4.4, 7.31, 17.53], [0.0, 2.92, 17.53], [1.47, 4.38, 17.53], [0.0, 5.85, 17.53], [0.0, 2.92, 19.64], [1.47, 4.38, 19.62], [0.0, 5.85, 19.64], [-4.4, 7.31, 19.62], [1.47, 4.38, 21.73], [0.0, 5.85, 21.72], [-4.4, 7.31, 21.74], [-0.0, 2.91, 21.73], [-2.94, 11.7, 23.87], [-4.41, 7.31, 23.84], [0.03, 2.94, 23.87], [1.48, 4.39, 23.78], [-2.94, 5.84, 7.07], [1.47, 7.3, 7.06], [-0.0, 8.77, 7.07], [-1.47, 4.37, 7.05], [1.47, 7.3, 9.17], [-0.0, 8.77, 9.19], [-1.47, 4.37, 9.17], [-2.94, 5.84, 9.18], [-0.0, 8.77, 11.27], [-1.47, 4.37, 11.29], [-2.94, 5.84, 11.27], [1.47, 7.3, 11.29], [-1.47, 4.37, 13.38], [-2.94, 5.84, 13.38], [1.47, 7.3, 13.38], [0.0, 8.77, 13.38], [-2.94, 5.84, 15.45], [1.47, 7.31, 15.45], [0.0, 8.77, 15.45], [-1.47, 4.38, 15.45], [1.47, 7.31, 17.53], [0.0, 8.78, 17.53], [-1.47, 4.38, 17.53], [-2.94, 5.85, 17.53], [0.0, 8.78, 19.64], [-1.47, 4.38, 19.62], [-2.94, 5.85, 19.64], [1.47, 7.31, 19.62], [-1.46, 4.38, 21.73], [-2.94, 5.84, 21.73], [1.47, 7.31, 21.74], [0.01, 8.78, 21.72], [-0.01, 5.84, 23.9], [1.46, 7.3, 23.85], [-0.01, 8.77, 23.87], [-1.47, 4.38, 23.84], [-2.73, 3.15, 38.98], [-3.1, 5.71, 39.03], [0.53, 6.4, 38.61], [-1.14, 4.73, 37.6], [-2.87, 3.0, 36.56], [-2.26, 6.55, 36.07], [0.39, 6.26, 35.89], [-0.77, 8.04, 34.29], [-3.96, 4.85, 34.18], [-0.44, 5.42, 33.56], [-2.13, 3.72, 32.63], [-0.89, 7.88, 31.71], [-3.25, 5.52, 31.08], [-0.56, 5.27, 30.97], [-1.73, 7.04, 29.37], [0.94, 6.77, 29.28], [-1.37, 4.47, 28.64], [-0.15, 8.61, 27.67], [-1.81, 6.96, 26.72], [-4.07, 4.71, 26.42], [-1.47, 4.37, 26.11], [-5.66, 6.08, 38.98], [-0.16, 2.78, 39.03], [-2.4, 9.33, 38.61], [-4.08, 7.66, 37.6], [-5.81, 5.94, 36.56], [0.68, 3.61, 36.07], [-2.54, 9.19, 35.89], [2.17, 5.11, 34.29], [-1.02, 1.92, 34.18], [-3.38, 8.35, 33.56], [-5.07, 6.65, 32.63], [2.04, 4.95, 31.71], [-0.31, 2.59, 31.08], [-3.5, 8.2, 30.97], [1.21, 4.11, 29.37], [-2.0, 9.7, 29.28], [-4.3, 7.4, 28.64], [2.79, 5.68, 27.67], [1.12, 4.03, 26.72], [-1.13, 1.77, 26.42], [-4.41, 7.3, 26.11]], "relaxed_positions_A": [[-2.94, 11.7, 7.07], [-1.47, 7.3, 7.06], [-2.94, 8.77, 7.07], [-1.47, 10.24, 7.05], [-1.47, 7.3, 9.17], [-2.94, 8.77, 9.19], [-1.47, 10.23, 9.17], [-2.94, 11.7, 9.18], [-2.94, 8.77, 11.27], [-1.47, 10.23, 11.29], [-2.94, 11.7, 11.27], [-1.47, 7.3, 11.29], [-1.47, 10.23, 13.38], [-2.94, 11.7, 13.38], [-1.47, 7.3, 13.38], [-2.94, 8.77, 13.38], [-2.94, 11.7, 15.45], [-1.47, 7.31, 15.45], [-2.94, 8.77, 15.45], [-1.47, 10.24, 15.45], [-1.47, 7.31, 17.53], [-2.94, 8.78, 17.53], [-1.47, 10.24, 17.53], [-2.94, 11.71, 17.53], [-2.94, 8.78, 19.62], [-1.47, 10.24, 19.62], [-2.94, 11.71, 19.62], [-1.47, 7.31, 19.61], [-1.47, 10.24, 21.71], [-2.93, 11.72, 21.71], [-1.47, 7.32, 21.69], [-2.93, 8.79, 21.7], [-2.91, 5.88, 23.82], [-1.46, 7.33, 23.7], [-2.97, 8.74, 23.86], [-1.48, 10.23, 23.84], [-0.0, 5.84, 7.07], [-4.41, 7.3, 7.06], [-0.0, 2.91, 7.07], [1.47, 4.37, 7.05], [-4.41, 7.3, 9.17], [-0.0, 2.91, 9.19], [1.47, 4.37, 9.17], [-0.0, 5.84, 9.18], [-0.0, 2.91, 11.27], [1.47, 4.37, 11.29], [-0.0, 5.84, 11.27], [-4.41, 7.3, 11.29], [1.47, 4.37, 13.38], [0.0, 5.84, 13.38], [-4.4, 7.3, 13.38], [0.0, 2.91, 13.38], [0.0, 5.84, 15.45], [-4.4, 7.31, 15.45], [0.0, 2.91, 15.45], [1.47, 4.38, 15.45], [-4.4, 7.31, 17.53], [0.0, 2.92, 17.53], [1.47, 4.38, 17.53], [0.0, 5.85, 17.53], [-0.0, 2.92, 19.62], [1.47, 4.38, 19.61], [-0.0, 5.85, 19.62], [-4.41, 7.31, 19.61], [1.46, 4.38, 21.69], [0.0, 5.86, 21.7], [-4.4, 7.32, 21.69], [-0.02, 2.91, 21.71], [-2.95, 11.7, 23.8], [-4.43, 7.3, 23.75], [0.03, 2.95, 23.82], [1.48, 4.4, 23.7], [-2.94, 5.84, 7.07], [1.47, 7.3, 7.06], [-0.0, 8.77, 7.07], [-1.47, 4.37, 7.05], [1.47, 7.3, 9.17], [-0.0, 8.77, 9.19], [-1.47, 4.37, 9.17], [-2.94, 5.84, 9.18], [-0.0, 8.77, 11.27], [-1.47, 4.37, 11.29], [-2.94, 5.84, 11.27], [1.47, 7.3, 11.29], [-1.47, 4.37, 13.38], [-2.94, 5.84, 13.38], [1.47, 7.3, 13.38], [0.0, 8.77, 13.38], [-2.94, 5.84, 15.45], [1.47, 7.31, 15.45], [0.0, 8.77, 15.45], [-1.47, 4.38, 15.45], [1.47, 7.31, 17.53], [0.0, 8.78, 17.53], [-1.47, 4.38, 17.53], [-2.94, 5.85, 17.53], [-0.0, 8.78, 19.62], [-1.47, 4.38, 19.61], [-2.94, 5.85, 19.62], [1.47, 7.31, 19.62], [-1.47, 4.39, 21.69], [-2.95, 5.84, 21.71], [1.46, 7.31, 21.71], [0.0, 8.79, 21.71], [-0.03, 5.81, 23.86], [1.45, 7.3, 23.84], [-0.01, 8.77, 23.8], [-1.49, 4.37, 23.75], [-2.72, 3.15, 38.72], [-3.09, 5.72, 38.76], [0.53, 6.41, 38.34], [-1.14, 4.74, 37.34], [-2.87, 3.01, 36.3], [-2.26, 6.55, 35.8], [0.4, 6.27, 35.63], [-0.77, 8.05, 34.03], [-3.96, 4.86, 33.92], [-0.44, 5.43, 33.3], [-2.13, 3.73, 32.37], [-0.89, 7.89, 31.44], [-3.25, 5.53, 30.82], [-0.56, 5.28, 30.71], [-1.71, 7.07, 29.09], [0.95, 6.8, 29.04], [-1.35, 4.49, 28.36], [-0.13, 8.65, 27.39], [-1.78, 7.0, 26.44], [-4.09, 4.7, 26.12], [-1.44, 4.41, 25.81], [-5.66, 6.08, 38.72], [-0.16, 2.79, 38.76], [-2.4, 9.34, 38.34], [-4.08, 7.67, 37.34], [-5.8, 5.94, 36.3], [0.68, 3.62, 35.8], [-2.54, 9.2, 35.63], [2.17, 5.12, 34.03], [-1.02, 1.93, 33.92], [-3.38, 8.36, 33.3], [-5.07, 6.66, 32.37], [2.05, 4.96, 31.44], [-0.31, 2.6, 30.82], [-3.5, 8.21, 30.71], [1.23, 4.14, 29.09], [-1.98, 9.73, 29.04], [-4.29, 7.42, 28.36], [2.81, 5.72, 27.39], [1.15, 4.07, 26.44], [-1.15, 1.77, 26.12], [-4.38, 7.34, 25.81]], "largest_force_eV_per_A": 0.053}, "run_times": ["structure search with the learned potential PET-MAD and D3 (150 atoms): 267 s on 16 vCPUs (Intel Xeon).", "r²SCAN+rVV10 potentials and edges of a bulk crystal in our DFT code (4 atoms): 7 s on 16 vCPUs (AMD EPYC).", "HSE06 band edges of a bulk crystal in our DFT code (4 atoms): 9 s on 16 vCPUs (AMD EPYC).", "r²SCAN+rVV10 relaxation of a slab in our DFT code, 3 runs (42 to 150 atoms): 34 to 2,488 s each on 16 vCPUs (AMD EPYC, Intel Xeon).", "r²SCAN+rVV10 single point of a slab in our DFT code (150 atoms): 479 s on 60 vCPUs (Intel Xeon).", "r²SCAN+rVV10 single point of a slab in our DFT code, 2 runs (42 to 108 atoms): 40 to 421 s each on 16 vCPUs (AMD EPYC, Intel Xeon)."]}